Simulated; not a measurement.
{"material": "P6₃/mmc AuSn(10-11) on Fd-3m ZnAl₂S₄(110)", "family": "metals on semiconductors and insulators", "design": {"substrate": "ZnAl2S4", "film": "AuSn", "fit": 1}, "method": "One abrupt interface between two stoichiometric slabs in vacuum, at 0 K, with the film strained to the substrate. Indices are on the axes of each space group's standard setting. Each crystal was relaxed beforehand in r²SCAN+rVV10 in VASP. The learned potential PET-MAD ranked its faces and endings, and with D3 chose the arrangement, and but for magnetic metals and some other magnets set the film's thinning and inner displacements and each slab's far face, which DFT holds as they are. r²SCAN+rVV10 in our DFT code (PAW, 480 eV, dipole correction) relaxed up to 6 Å on each side of the interface, and the same atoms of each slab alone, for up to three pairs of endings. The values are those of the pair with the highest work of separation less the cost of its two cuts, which is the potential's less what the bare slabs gain in DFT. Band edges are those of the unstrained bulk crystals in HSE06, plus any spin–orbit shift from r²SCAN in VASP, lined up by the atoms' potentials in each slab's middle, and followed to the interface along any field there.", "check_against_measurements": {"summary": "The barriers were compared with published measurements on 249 pairs, whatever face was measured and with a pair's two barriers related by its measured gap, and were 0.45 eV off for electrons and 0.53 for holes (root mean square), with the largest misses on wide gaps. Their differences between two substrates under one metal beat predicting none, though for electrons only narrowly without the gaps of over 5 eV, but those between two metals on one substrate didn't: they were 0.44 eV off against 0.38, though 70% of those measured at 0.2 eV or more had the right sign. The works were compared with those of 62 pairs, mostly from liquid drops on ceramics or glass and then raised by 28% (the median by which the solid metals' calculated surface energies exceed their liquids' measured surface tensions), and were 0.76 J/m² too high on average, most of all on nitrides, SiC and diamond, and their differences were worse than predicting none (1.04 against 0.54 J/m²). The dipole is unchecked. Where two metals' barriers were calculated to differ by 0.65 eV or more, the measured difference was typically a third of that, so a ranking of metals is the calculation's, and may not hold in real contacts. The 25 electron barriers that were calculated at 0.6 eV or less, with 1.5 eV or more for holes, were 0.5 eV too low on average. About a fifth of the library was added after this comparison: most of its magnets, ordered alloys and semimetals, every crystal of over 24 atoms, and those with Pr, Nd or a noble gas. Eleven electron barriers with those metals, seven of them Cr's, were then 0.77 eV off, or 0.43 without Cr on BN, which was 2.2 eV too low. Three more were stopped unfinished.", "properties": {"electron barrier": {"bar": "missed, with an error in a change of substrate of 0.63 eV, against a bar of 0.40 and 1.31 for predicting no change", "least_change_taken_as_resolved": "0.65 eV"}, "hole barrier": {"bar": "missed, with an error in a change of substrate of 0.80 eV, against a bar of 0.40 and 1.71 for predicting no change", "least_change_taken_as_resolved": "0.8 eV"}}, "failed": {"a barrier's change between two metals on one substrate": "an error of 0.44 eV, against a bar of 0.40 and 0.38 for predicting no change", "work of separation": "an error in a change of 1.04 J/m², against a bar of 0.45 and 0.54 for predicting no change"}}, "known_limit": "Against measurements of liquid metals on crystals with a gap, this method's works of separation did worse than predicting no change. They are those of ideal, clean faces, and can be many times the measured ones, above all on diamond, SiC and nitrides. Our DFT code often warns that a k-mesh, which is shifted off Γ, lacks the crystal's symmetry. For 107 bulk crystals with that warning, the HSE06 gaps were within 0.1 eV of VASP's. Its effect on the slabs is untested.", "warnings": ["Nothing tests how far the two crystals would react in time, or whether this interface could be grown. Other faces, endings or oxygen contents can give very different values."], "caution": "Some of these results are doubtful; see the notes after them.", "substrate": {"formula": "ZnAl2S4", "space_group": "Fd-3m", "lattice_lengths_A": [9.982, 9.982, 9.982], "face": "(110)", "cells_in_the_ending": 1, "outer_planes_before_relaxing": "AlS₂, Zn₂Al₂S₄ at 1.9 Å (the cut goes through a plane of Al₂S₄, and leaves it partly filled, with AlS₂)", "on_the_relaxed_bare_face": "each element's outermost atom lies at a depth of 0.0 Å for S, 0.8 Å for Al and 1.8 Å for Zn", "hse06_gap_eV": 3.41, "r2scan_rvv10_gap_without_spin_orbit_coupling_eV": 2.87, "spin_orbit_coupling_included": true, "bare_ionisation_energy_eV": 7.51, "bare_electron_affinity_eV": 4.1}, "film": {"formula": "AuSn", "space_group": "P6_3/mmc", "lattice_lengths_A": [4.334, 4.334, 5.586], "face": "(10-11)", "cells_in_the_ending": 1, "outer_planes_before_relaxing": "Au, AuSn at 1.4 Å, Sn at 1.8 Å", "on_the_relaxed_bare_face": "each element's outermost atom lies at a depth of 0.0 Å for Au and 0.6 Å for Sn", "note": "The lattice lengths are the unstrained crystal's, and the bare levels the strained film's.", "bare_work_function_eV": 4.61}, "fit": "5 cells of AuSn(10-11) on 2 of ZnAl₂S₄(110), with [2-1-1-3] along [1-10], in 140.9 Å² and 248 atoms; the film is strained by +0.2% and −3.5% in the plane and +2.5% along its normal", "values": {"electron_barrier_eV": 0.95, "hole_barrier_eV": 2.47, "work_of_separation_J_per_m2": 0.67, "shortest_distance_across_A": 2.43, "interface_dipole_eV": -0.43}, "standard_errors": {}, "definitions": {"electron_barrier_eV": "The substrate's conduction edge less the Fermi level.", "hole_barrier_eV": "The Fermi level less the substrate's valence edge.", "work_of_separation_J_per_m2": "The energy to part the interface into two relaxed slabs, with the film still strained.", "shortest_distance_across_A": "The shortest distance between an atom of the substrate and one of the film.", "interface_dipole_eV": "How far joining raises the film's levels against the substrate's, from where a common vacuum level puts them."}, "search": ["the learned potential PET-MAD, with D3's dispersion, relaxed 32 placings of 2 pairs of endings, and has a work of separation of 0.71 J/m² for this one", "ZnAl₂S₄ ends, before relaxing and in one cell of its face, in AlS₂, Zn₂Al₂S₄ at 1.9 Å (the cut goes through a plane of Al₂S₄, and leaves it partly filled, with AlS₂)", "AuSn ends, before relaxing and in one cell of its face, in Au, AuSn at 1.4 Å, Sn at 1.8 Å"], "other_endings": ["in the same DFT with AuSn ending in AuSn, Sn at 0.5 Å, Au at 1.8 Å, which ranks 0.07 J/m² behind: electron barrier 1.02 eV, hole barrier 2.40 eV, dipole −0.70 eV and work of separation 0.60 J/m², with a bare work function of 4.41 eV for AuSn and Au–Al nearest across (its joined cell's furthest atom, of S, moved 0.86 Å)"], "bonding": "shortest distance across 2.43 Å (Au–S, the film's atom first); contacts within 1.17 times their covalent radii and 0.7 Å of both atoms' shortest: Au–S 3.5 per nm² at 2.43–2.78 Å, Au–Al 1.4 per nm² at 2.45–2.57 Å, Au–Zn 0.7 per nm² at 2.56 Å, Sn–Al 0.7 per nm² at 2.87 Å", "structure": {"cell_A": [[7.058, 0.0, 0.0], [0.0, 19.964, 0.0], [0.0, 0.0, 48.0]], "symbols": "S Al S Zn Zn Al Al S S S S S S Al Al S S Zn Zn Al Al S S S S S S Al Al S S Zn Zn Al Al S S S S S S Al Al S S Zn Zn Al Al S S S S S S Al Al S S Zn Zn Al Al S S S S S S Al Al S S Zn Zn Al Al S S S S S Al S S Al S Zn Zn Al Al S S S S S S Al Al S S Zn Zn Al Al S S S S S S Al Al S S Zn Zn Al Al S S S S S S Al Al S S Zn Zn Al Al S S S S S S Al Al S S Zn Zn Al Al S S S S S S Al Al S S Zn Zn Al Al S S S S S Al S Sn Au Sn Au Sn Au Sn Au Sn Au Sn Au Sn Au Sn Au Sn Au Sn Au Sn Au Sn Au Sn Au Sn Au Sn Au Sn Au Sn Au Sn Au Sn Au Sn Au Sn Au Sn Au Sn Au Sn Au Sn Au Sn Au Sn Au Sn Au Sn Au Sn Au Sn Au Sn Au Sn Au Sn Au Sn Au Sn Au Sn Au Sn Au Sn Au Sn Au", "substrate_atoms": 168, "positions_from_the_learned_potential_A": [[7.06, 0.9, 6.96], [7.05, 8.89, 7.75], [7.05, 6.54, 7.44], [7.06, 2.34, 8.77], [3.53, 19.69, 9.6], [5.54, 6.06, 9.24], [1.51, 6.06, 9.24], [1.7, 8.53, 9.23], [1.84, 3.85, 8.94], [5.36, 8.53, 9.23], [5.21, 3.85, 8.94], [7.06, 6.34, 10.95], [3.53, 6.12, 10.58], [3.53, 3.75, 10.57], [7.06, 8.76, 10.99], [7.06, 1.15, 10.95], [3.53, 1.41, 10.99], [3.53, 7.4, 12.57], [7.06, 4.83, 12.75], [1.75, 1.3, 12.62], [5.31, 1.3, 12.62], [5.12, 3.66, 12.58], [5.38, 8.84, 12.66], [1.93, 3.66, 12.58], [1.67, 8.83, 12.66], [3.53, 1.34, 14.25], [7.06, 1.16, 14.25], [0.0, 8.73, 14.38], [3.53, 3.74, 14.38], [3.53, 6.15, 14.51], [7.06, 6.33, 14.51], [7.06, 2.5, 16.15], [3.53, 0.0, 16.15], [5.29, 6.24, 16.15], [1.76, 6.24, 16.15], [1.63, 8.64, 16.15], [1.89, 3.84, 16.15], [5.42, 8.64, 16.15], [5.16, 3.84, 16.15], [0.0, 6.33, 17.78], [3.53, 6.15, 17.78], [3.53, 3.74, 17.91], [0.0, 8.73, 17.91], [7.06, 1.16, 18.04], [3.53, 1.34, 18.04], [3.53, 7.49, 19.68], [0.0, 4.99, 19.68], [1.76, 1.25, 19.68], [5.29, 1.25, 19.68], [5.16, 3.65, 19.68], [5.42, 8.83, 19.68], [1.89, 3.65, 19.68], [1.63, 8.83, 19.68], [3.53, 1.34, 21.31], [0.0, 1.16, 21.31], [0.0, 8.73, 21.44], [3.53, 3.74, 21.44], [3.53, 6.15, 21.57], [0.0, 6.33, 21.57], [7.05, 2.45, 23.22], [3.54, 19.83, 23.06], [5.29, 6.25, 23.18], [1.77, 6.27, 23.18], [1.6, 8.65, 23.23], [1.86, 3.84, 23.21], [5.45, 8.63, 23.22], [5.18, 3.84, 23.19], [0.0, 6.34, 24.82], [3.52, 6.15, 24.82], [3.53, 3.8, 24.91], [7.04, 8.73, 25.1], [0.03, 1.18, 25.22], [3.54, 1.37, 24.88], [3.46, 7.63, 26.65], [0.12, 4.7, 26.27], [2.03, 1.18, 26.59], [5.11, 1.18, 26.54], [5.24, 3.62, 26.65], [5.42, 8.8, 26.78], [1.96, 3.58, 26.83], [1.52, 8.83, 26.81], [3.62, 1.37, 28.3], [3.78, 3.92, 28.44], [3.3, 6.22, 28.5], [7.06, 10.88, 6.96], [7.05, 18.87, 7.75], [7.05, 16.52, 7.44], [7.06, 12.32, 8.77], [3.53, 9.71, 9.6], [5.54, 16.04, 9.24], [1.51, 16.04, 9.24], [1.7, 18.51, 9.23], [1.84, 13.83, 8.94], [5.36, 18.51, 9.23], [5.21, 13.83, 8.94], [7.06, 16.33, 10.95], [3.53, 16.11, 10.58], [3.53, 13.73, 10.57], [7.06, 18.74, 10.99], [7.06, 11.13, 10.95], [3.53, 11.39, 10.99], [3.53, 17.38, 12.57], [7.06, 14.81, 12.75], [1.75, 11.28, 12.62], [5.31, 11.28, 12.62], [5.12, 13.64, 12.58], [5.38, 18.82, 12.66], [1.93, 13.64, 12.58], [1.67, 18.82, 12.66], [3.53, 11.32, 14.25], [7.06, 11.14, 14.25], [0.0, 18.72, 14.38], [3.53, 13.73, 14.38], [3.53, 16.13, 14.51], [7.06, 16.31, 14.51], [7.06, 12.48, 16.15], [3.53, 9.98, 16.15], [5.29, 16.22, 16.15], [1.76, 16.22, 16.15], [1.63, 18.62, 16.15], [1.89, 13.82, 16.15], [5.42, 18.62, 16.15], [5.16, 13.82, 16.15], [0.0, 16.31, 17.78], [3.53, 16.13, 17.78], [3.53, 13.73, 17.91], [0.0, 18.72, 17.91], [7.06, 11.14, 18.04], [3.53, 11.32, 18.04], [3.53, 17.47, 19.68], [0.0, 14.97, 19.68], [1.76, 11.23, 19.68], [5.29, 11.23, 19.68], [5.16, 13.63, 19.68], [5.42, 18.81, 19.68], [1.89, 13.63, 19.68], [1.63, 18.81, 19.68], [3.53, 11.32, 21.31], [0.0, 11.14, 21.31], [0.0, 18.72, 21.44], [3.53, 13.73, 21.44], [3.53, 16.13, 21.57], [0.0, 16.31, 21.57], [7.06, 12.46, 23.22], [3.53, 9.84, 23.05], [5.31, 16.23, 23.22], [1.75, 16.21, 23.22], [1.62, 18.61, 23.25], [1.88, 13.82, 23.19], [5.46, 18.62, 23.25], [5.18, 13.83, 23.21], [0.0, 16.29, 24.94], [3.53, 16.13, 24.85], [3.53, 13.74, 24.92], [0.03, 18.67, 25.09], [7.04, 11.16, 25.17], [3.54, 11.33, 24.86], [3.49, 17.56, 26.68], [0.0, 15.05, 27.01], [1.96, 11.03, 26.49], [5.09, 11.05, 26.53], [5.2, 13.55, 26.78], [5.4, 18.85, 26.77], [1.83, 13.48, 26.64], [1.61, 18.89, 26.87], [3.51, 10.9, 28.22], [3.44, 14.0, 28.17], [3.43, 16.21, 28.54], [3.6, 14.69, 41.04], [4.69, 17.37, 40.68], [6.98, 15.92, 40.58], [2.3, 16.47, 39.22], [4.66, 17.1, 37.86], [0.05, 15.7, 37.64], [1.1, 18.31, 37.38], [4.9, 14.96, 36.02], [0.24, 15.69, 34.75], [2.69, 14.26, 34.47], [3.78, 16.85, 34.1], [6.18, 17.46, 32.77], [2.63, 14.43, 31.64], [3.63, 16.91, 31.24], [6.16, 15.37, 30.9], [0.99, 16.0, 29.18], [5.01, 10.7, 41.04], [6.1, 13.37, 40.68], [1.33, 11.92, 40.58], [3.72, 12.48, 39.22], [6.08, 13.11, 37.86], [1.46, 11.71, 37.64], [2.51, 14.31, 37.38], [6.31, 10.96, 36.02], [1.66, 11.67, 34.73], [4.12, 10.21, 34.41], [5.1, 12.81, 34.2], [0.4, 13.54, 32.96], [4.27, 10.23, 31.53], [5.34, 12.81, 31.33], [0.63, 11.41, 30.94], [2.99, 12.42, 30.0], [6.42, 6.71, 41.04], [0.45, 9.38, 40.68], [2.74, 7.93, 40.58], [5.13, 8.49, 39.22], [0.43, 9.12, 37.86], [2.87, 7.72, 37.64], [3.92, 10.32, 37.38], [0.66, 6.97, 36.02], [3.03, 7.68, 34.7], [5.5, 6.24, 34.49], [6.56, 8.83, 34.15], [1.84, 9.6, 32.82], [5.73, 6.25, 31.65], [6.69, 8.83, 31.2], [1.98, 7.29, 30.96], [4.42, 8.01, 29.87], [0.77, 2.71, 41.04], [1.86, 5.39, 40.68], [4.15, 3.94, 40.58], [6.54, 4.49, 39.22], [1.84, 5.12, 37.86], [4.28, 3.73, 37.64], [5.34, 6.33, 37.38], [2.08, 2.98, 36.02], [4.5, 3.62, 34.69], [6.98, 2.23, 34.34], [0.91, 4.83, 34.21], [3.27, 5.58, 32.85], [0.13, 1.94, 31.43], [0.99, 4.68, 31.35], [3.37, 3.31, 31.24], [5.74, 3.91, 30.1], [2.18, 18.69, 41.04], [3.27, 1.39, 40.68], [5.56, 19.91, 40.58], [0.89, 0.5, 39.22], [3.25, 1.13, 37.86], [5.69, 19.7, 37.64], [6.75, 2.33, 37.38], [3.49, 18.95, 36.02], [5.92, 19.59, 34.69], [1.31, 18.22, 34.42], [2.37, 0.83, 34.18], [4.77, 1.42, 32.79], [1.18, 18.24, 31.11], [2.48, 0.62, 31.3], [5.04, 19.28, 30.87], [6.79, 18.73, 28.87]], "relaxed_positions_A": [[7.06, 0.9, 6.96], [7.05, 8.89, 7.75], [7.05, 6.54, 7.44], [7.06, 2.34, 8.77], [3.53, 19.69, 9.6], [5.54, 6.06, 9.24], [1.51, 6.06, 9.24], [1.7, 8.53, 9.23], [1.84, 3.85, 8.94], [5.36, 8.53, 9.23], [5.21, 3.85, 8.94], [7.06, 6.34, 10.95], [3.53, 6.12, 10.58], [3.53, 3.75, 10.57], [7.06, 8.76, 10.99], [7.06, 1.15, 10.95], [3.53, 1.41, 10.99], [3.53, 7.4, 12.57], [7.06, 4.83, 12.75], [1.75, 1.3, 12.62], [5.31, 1.3, 12.62], [5.12, 3.66, 12.58], [5.38, 8.84, 12.66], [1.93, 3.66, 12.58], [1.67, 8.83, 12.66], [3.53, 1.34, 14.25], [7.06, 1.16, 14.25], [0.0, 8.73, 14.38], [3.53, 3.74, 14.38], [3.53, 6.15, 14.51], [7.06, 6.33, 14.51], [7.06, 2.5, 16.15], [3.53, 0.0, 16.15], [5.29, 6.24, 16.15], [1.76, 6.24, 16.15], [1.63, 8.64, 16.15], [1.89, 3.84, 16.15], [5.42, 8.64, 16.15], [5.16, 3.84, 16.15], [0.0, 6.33, 17.78], [3.53, 6.15, 17.78], [3.53, 3.74, 17.91], [0.0, 8.73, 17.91], [7.06, 1.16, 18.04], [3.53, 1.34, 18.04], [3.53, 7.49, 19.68], [0.0, 4.99, 19.68], [1.76, 1.25, 19.68], [5.29, 1.25, 19.68], [5.16, 3.65, 19.68], [5.42, 8.83, 19.68], [1.89, 3.65, 19.68], [1.63, 8.83, 19.68], [3.53, 1.34, 21.31], [0.0, 1.16, 21.31], [0.0, 8.73, 21.44], [3.53, 3.74, 21.44], [3.53, 6.15, 21.57], [0.0, 6.33, 21.57], [7.06, 2.46, 23.24], [3.54, 19.84, 23.08], [5.29, 6.25, 23.19], [1.77, 6.26, 23.19], [1.61, 8.65, 23.21], [1.88, 3.84, 23.21], [5.46, 8.63, 23.22], [5.18, 3.83, 23.19], [0.01, 6.34, 24.82], [3.53, 6.15, 24.82], [3.54, 3.8, 24.93], [7.05, 8.74, 25.1], [0.05, 1.18, 25.22], [3.55, 1.37, 24.88], [3.51, 7.61, 26.67], [0.12, 4.71, 26.32], [2.04, 1.16, 26.6], [5.12, 1.17, 26.53], [5.26, 3.6, 26.65], [5.46, 8.82, 26.78], [1.96, 3.58, 26.85], [1.57, 8.81, 26.78], [3.63, 1.35, 28.3], [3.79, 3.87, 28.46], [3.46, 6.18, 28.49], [7.06, 10.88, 6.96], [7.05, 18.87, 7.75], [7.05, 16.52, 7.44], [7.06, 12.32, 8.77], [3.53, 9.71, 9.6], [5.54, 16.04, 9.24], [1.51, 16.04, 9.24], [1.7, 18.51, 9.23], [1.84, 13.83, 8.94], [5.36, 18.51, 9.23], [5.21, 13.83, 8.94], [7.06, 16.33, 10.95], [3.53, 16.11, 10.58], [3.53, 13.73, 10.57], [7.06, 18.74, 10.99], [7.06, 11.13, 10.95], [3.53, 11.39, 10.99], [3.53, 17.38, 12.57], [7.06, 14.81, 12.75], [1.75, 11.28, 12.62], [5.31, 11.28, 12.62], [5.12, 13.64, 12.58], [5.38, 18.82, 12.66], [1.93, 13.64, 12.58], [1.67, 18.82, 12.66], [3.53, 11.32, 14.25], [7.06, 11.14, 14.25], [0.0, 18.72, 14.38], [3.53, 13.73, 14.38], [3.53, 16.13, 14.51], [7.06, 16.31, 14.51], [7.06, 12.48, 16.15], [3.53, 9.98, 16.15], [5.29, 16.22, 16.15], [1.76, 16.22, 16.15], [1.63, 18.62, 16.15], [1.89, 13.82, 16.15], [5.42, 18.62, 16.15], [5.16, 13.82, 16.15], [0.0, 16.31, 17.78], [3.53, 16.13, 17.78], [3.53, 13.73, 17.91], [0.0, 18.72, 17.91], [7.06, 11.14, 18.04], [3.53, 11.32, 18.04], [3.53, 17.47, 19.68], [0.0, 14.97, 19.68], [1.76, 11.23, 19.68], [5.29, 11.23, 19.68], [5.16, 13.63, 19.68], [5.42, 18.81, 19.68], [1.89, 13.63, 19.68], [1.63, 18.81, 19.68], [3.53, 11.32, 21.31], [0.0, 11.14, 21.31], [0.0, 18.72, 21.44], [3.53, 13.73, 21.44], [3.53, 16.13, 21.57], [0.0, 16.31, 21.57], [7.07, 12.47, 23.24], [3.54, 9.86, 23.09], [5.31, 16.22, 23.24], [1.75, 16.21, 23.23], [1.62, 18.61, 23.23], [1.9, 13.81, 23.2], [5.47, 18.62, 23.24], [5.18, 13.83, 23.21], [0.01, 16.28, 24.95], [3.53, 16.13, 24.85], [3.54, 13.74, 24.96], [0.04, 18.67, 25.09], [7.06, 11.16, 25.19], [3.56, 11.34, 24.88], [3.51, 17.55, 26.7], [0.03, 15.04, 27.06], [1.99, 11.02, 26.53], [5.11, 11.07, 26.57], [5.22, 13.54, 26.81], [5.43, 18.85, 26.75], [1.86, 13.5, 26.67], [1.63, 18.88, 26.83], [3.53, 10.87, 28.27], [3.45, 14.04, 28.22], [3.53, 16.24, 28.56], [3.52, 14.73, 41.11], [4.61, 17.4, 40.75], [6.9, 15.96, 40.65], [2.23, 16.51, 39.29], [4.59, 17.14, 37.93], [-0.02, 15.74, 37.71], [1.03, 18.34, 37.45], [4.83, 15.0, 36.09], [0.18, 15.7, 34.8], [2.67, 14.32, 34.44], [3.77, 16.89, 34.15], [6.2, 17.48, 32.82], [2.4, 14.54, 31.52], [3.67, 16.93, 31.35], [6.18, 15.32, 30.98], [1.0, 16.01, 29.22], [4.94, 10.74, 41.11], [6.03, 13.41, 40.75], [1.26, 11.96, 40.65], [3.64, 12.52, 39.29], [6.0, 13.15, 37.93], [1.39, 11.75, 37.71], [2.44, 14.35, 37.45], [6.24, 11.0, 36.09], [1.63, 11.73, 34.84], [4.04, 10.22, 34.47], [5.04, 12.81, 34.24], [0.37, 13.48, 33.05], [4.13, 10.27, 31.58], [5.33, 12.77, 31.37], [0.6, 11.38, 30.93], [2.98, 12.46, 30.03], [6.35, 6.75, 41.11], [0.38, 9.42, 40.75], [2.67, 7.97, 40.65], [5.06, 8.53, 39.29], [0.36, 9.15, 37.93], [2.8, 7.76, 37.71], [3.85, 10.36, 37.45], [0.59, 7.01, 36.09], [2.95, 7.69, 34.71], [5.43, 6.24, 34.58], [6.46, 8.83, 34.25], [1.71, 9.65, 32.94], [5.69, 6.24, 31.7], [6.56, 8.86, 31.35], [1.88, 7.36, 31.1], [4.3, 7.98, 29.99], [0.7, 2.75, 41.11], [1.79, 5.43, 40.75], [4.08, 3.98, 40.65], [6.47, 4.53, 39.29], [1.77, 5.16, 37.93], [4.21, 3.76, 37.71], [5.26, 6.37, 37.45], [2.0, 3.02, 36.09], [4.45, 3.63, 34.76], [6.98, 2.25, 34.35], [0.87, 4.87, 34.24], [3.25, 5.57, 32.89], [0.11, 1.92, 31.4], [0.97, 4.68, 31.39], [3.37, 3.31, 31.24], [5.75, 3.9, 30.12], [2.11, 18.72, 41.11], [3.2, 1.43, 40.75], [5.49, 19.95, 40.65], [0.82, 0.54, 39.29], [3.18, 1.17, 37.93], [5.62, 19.74, 37.71], [6.68, 2.37, 37.45], [3.42, 18.99, 36.09], [5.86, 19.63, 34.75], [1.27, 18.23, 34.49], [2.34, 0.84, 34.22], [4.74, 1.48, 32.87], [1.19, 18.27, 31.12], [2.52, 0.6, 31.38], [5.12, 19.29, 30.92], [6.81, 18.66, 28.86]], "largest_force_eV_per_A": 0.038}, "notes_on_the_results": {"warnings": ["ZnAl₂S₄'s bare levels, and so the dipole, are those of its partly filled plane, and may be far from a real surface's. So may the line-up, where the crystals hardly bond.", "The joined cell has rearranged, moving an atom of Au in AuSn by 1.9 Å, and another search could end elsewhere."]}, "run_times": ["structure search with the learned potential PET-MAD and D3 (248 atoms): 587 s on 16 vCPUs (Intel Xeon).", "r²SCAN+rVV10 potentials and edges of a bulk crystal in our DFT code (14 atoms): 11 s on 16 vCPUs (Intel Xeon).", "HSE06 band edges of a bulk crystal in our DFT code (14 atoms): 12 s on 16 vCPUs (AMD EPYC).", "r²SCAN+rVV10 relaxation of a slab in our DFT code, 5 runs (80 to 248 atoms): 149 to 2,481 s each on 16 vCPUs (AMD EPYC, Intel Xeon).", "r²SCAN+rVV10 single point of a slab in our DFT code, 2 runs (248 atoms): 433 to 654 s each on 60 vCPUs (Intel Xeon).", "r²SCAN+rVV10 single point of a slab in our DFT code, 3 runs (80 to 168 atoms): 123 to 192 s each on 16 vCPUs (AMD EPYC)."]}